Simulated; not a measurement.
{"material": "P6₃/mmc MoS₂(0001) on I4/mmm Ca₄As₂O(001)", "family": "junctions of semiconductors and insulators", "design": {"substrate": "Ca4As2O", "film": "MoS2", "fit": 1}, "method": "One abrupt interface between two stoichiometric slabs in vacuum, at 0 K, with the film strained to the substrate. Indices are on the axes of each space group's standard setting. Each crystal was relaxed beforehand in r²SCAN+rVV10 in VASP. The learned potential PET-MAD ranked its faces and endings, and with D3 chose the arrangement, and but for magnetic metals and some other magnets set the film's thinning and inner displacements and each slab's far face, which DFT holds as they are. r²SCAN+rVV10 in our DFT code (PAW, 480 eV, dipole correction) relaxed up to 6 Å on each side of the interface, and the same atoms of each slab alone, for up to three pairs of endings. The values are those of the pair with the highest work of separation less the cost of its two cuts, which is the potential's less what the bare slabs gain in DFT. Band edges are those of the unstrained bulk crystals in HSE06, plus any spin–orbit shift from r²SCAN in VASP, lined up by the atoms' potentials in each slab's middle, and followed to the interface along any field there.", "check_against_measurements": {"summary": "The valence offsets were compared with published measurements on 103 pairs, whatever face was measured, and the conduction offsets on 40, many of them derived from measured gaps. They were 0.91 and 0.93 eV off (root mean square). Half of the valence offsets were within 0.38 eV, but 19 missed by over 1 eV, and the worst by 3.9 eV. Sorted afterwards, those with a face that is said to be made neutral by a partly filled plane, or with a warning of a field, did no better than predicting no change, and those with a gap of over 6 eV were about 1.2 eV off. The work and the dipole are unchecked. About a fifth of the library was added after this comparison: most of its magnets, ordered alloys and semimetals, every crystal of over 24 atoms, and those with Pr, Nd or a noble gas.", "properties": {"valence offset": {"bar": "missed, with a mean error in a change of 0.92 eV, against a bar of 0.35 and 1.76 for predicting no change", "least_change_taken_as_resolved": "0.95 eV"}, "conduction offset": {"bar": "missed, with a mean error in a change of 0.70 eV, against a bar of 0.35 and 1.42 for predicting no change", "least_change_taken_as_resolved": "0.95 eV"}}}, "known_limit": "Our DFT code often warns that a k-mesh, which is shifted off Γ, lacks the crystal's symmetry. For 107 bulk crystals with that warning, the HSE06 gaps were within 0.1 eV of VASP's. Its effect on the slabs is untested.", "warnings": ["Nothing tests how far the two crystals would react in time, or whether this interface could be grown. Other faces, endings or oxygen contents can give very different values."], "substrate": {"formula": "Ca4As2O", "space_group": "I4/mmm", "lattice_lengths_A": [4.53, 4.53, 15.358], "face": "(001)", "cells_in_the_ending": 1, "outer_planes_before_relaxing": "Ca, As at 0.5 Å, Ca₂O at 2.6 Å", "on_the_relaxed_bare_face": "each element's outermost atom lies at a depth of 0.0 Å for Ca, 0.4 Å for As and 2.5 Å for O", "hse06_gap_eV": 1.86, "r2scan_rvv10_gap_without_spin_orbit_coupling_eV": 1.55, "spin_orbit_coupling_included": true, "bare_ionisation_energy_eV": 3.91, "bare_electron_affinity_eV": 2.05}, "film": {"formula": "MoS2", "space_group": "P6_3/mmc", "lattice_lengths_A": [3.175, 3.175, 12.402], "face": "(0001)", "cells_in_the_ending": 1, "outer_planes_before_relaxing": "S, Mo at 1.6 Å", "on_the_relaxed_bare_face": "each element's outermost atom lies at a depth of 0.0 Å for S and 1.6 Å for Mo", "note": "The lattice lengths are the unstrained crystal's, and the bare levels the strained film's.", "hse06_gap_eV": 1.45, "r2scan_rvv10_gap_without_spin_orbit_coupling_eV": 1.01, "spin_orbit_coupling_included": true, "bare_ionisation_energy_eV": 5.68, "bare_electron_affinity_eV": 4.23}, "fit": "12 cells of MoS₂(0001) on 5 of Ca₄As₂O(001), with [11-20] along [1-10], in 102.6 Å² and 249 atoms; the film is strained by +0.9% and −2.9% in the plane and +1.2% along its normal", "values": {"valence_offset_eV": -0.79, "conduction_offset_eV": -1.21, "work_of_separation_J_per_m2": 0.53, "shortest_distance_across_A": 2.95, "interface_dipole_eV": 0.98, "alignment": "staggered (type II), with the lower conduction edge in MoS₂ and the higher valence edge in Ca₄As₂O"}, "standard_errors": {}, "definitions": {"valence_offset_eV": "The film's valence edge less the substrate's.", "conduction_offset_eV": "The film's conduction edge less the substrate's.", "work_of_separation_J_per_m2": "The energy to part the interface into two relaxed slabs, with the film still strained.", "shortest_distance_across_A": "The shortest distance between an atom of the substrate and one of the film.", "interface_dipole_eV": "How far joining raises the film's levels against the substrate's, from where a common vacuum level puts them."}, "search": ["the learned potential PET-MAD, with D3's dispersion, relaxed 32 placings, and has a work of separation of 0.69 J/m² for this one", "Ca₄As₂O ends, before relaxing and in one cell of its face, in Ca, As at 0.5 Å, Ca₂O at 2.6 Å", "MoS₂ ends, before relaxing and in one cell of its face, in S, Mo at 1.6 Å"], "other_endings": [], "bonding": "shortest distance across 2.95 Å (S–Ca, the film's atom first); contacts within 1.17 times their covalent radii and 0.7 Å of both atoms' shortest: S–Ca 6.8 per nm² at 2.95–3.24 Å", "structure": {"cell_A": [[4.53, 4.53, 0.0], [-13.591, 9.061, 0.0], [0.0, 0.0, 60.48]], "symbols": "Ca As Ca Ca O As Ca Ca As Ca Ca O As Ca Ca As Ca Ca O As Ca Ca As Ca Ca O As Ca Ca As Ca Ca O As Ca Ca As Ca Ca O As Ca Ca As Ca Ca O As Ca Ca As Ca Ca O As Ca Ca As Ca Ca O As Ca Ca As Ca Ca O As Ca Ca As Ca Ca O As Ca Ca As Ca Ca O As Ca Ca As Ca Ca O As Ca Ca As Ca Ca O As Ca Ca As Ca Ca O As Ca S Mo S S Mo S S Mo S S Mo S S Mo S S Mo S S Mo S S Mo S S Mo S S Mo S S Mo S S Mo S S Mo S S Mo S S Mo S S Mo S S Mo S S Mo S S Mo S S Mo S S Mo S S Mo S S Mo S S Mo S S Mo S S Mo S S Mo S S Mo S S Mo S S Mo S S Mo S S Mo S S Mo S S Mo S S Mo S S Mo S S Mo S S Mo S S Mo S S Mo S S Mo S S Mo S S Mo S S Mo S S Mo S S Mo S S Mo S S Mo S", "substrate_atoms": 105, "positions_from_the_learned_potential_A": [[-9.06, 9.06, 7.71], [-6.8, 11.32, 8.11], [-6.8, 9.06, 10.22], [-9.06, 11.33, 10.23], [-9.06, 9.06, 10.18], [-6.8, 11.33, 12.32], [-9.06, 9.06, 12.85], [-6.8, 11.33, 15.27], [-9.06, 9.06, 15.8], [-9.06, 11.33, 17.9], [-6.8, 9.06, 17.9], [-6.8, 11.33, 17.9], [-9.06, 9.06, 20.0], [-6.8, 11.33, 20.53], [-9.06, 9.06, 22.95], [-6.8, 11.33, 23.48], [-6.78, 9.04, 25.58], [-9.06, 11.32, 25.61], [-9.05, 9.05, 25.59], [-6.78, 11.29, 27.66], [-9.01, 9.03, 28.2], [-4.53, 4.53, 7.71], [-2.27, 6.79, 8.11], [-2.27, 4.53, 10.22], [-4.53, 6.8, 10.23], [-4.53, 4.53, 10.18], [-2.27, 6.8, 12.32], [-4.53, 4.53, 12.85], [-2.27, 6.8, 15.27], [-4.53, 4.53, 15.8], [-4.53, 6.8, 17.9], [-2.27, 4.53, 17.9], [-2.27, 6.8, 17.9], [-4.53, 4.53, 20.0], [-2.27, 6.8, 20.53], [-4.53, 4.53, 22.95], [-2.27, 6.8, 23.48], [-2.28, 4.54, 25.58], [-4.53, 6.79, 25.58], [-4.53, 4.53, 25.39], [-2.29, 6.8, 27.66], [-4.52, 4.55, 28.42], [-4.53, 9.06, 7.71], [-6.8, 6.79, 8.11], [-2.27, 9.06, 10.22], [-9.06, 6.8, 10.23], [-4.53, 9.06, 10.18], [-6.8, 6.8, 12.32], [-4.53, 9.06, 12.85], [-6.8, 6.8, 15.27], [-4.53, 9.06, 15.8], [-9.06, 6.8, 17.9], [-6.8, 4.53, 17.9], [-6.8, 6.8, 17.9], [-4.53, 9.06, 20.0], [-6.8, 6.8, 20.53], [-4.53, 9.06, 22.95], [-6.8, 6.8, 23.48], [-6.79, 4.53, 25.59], [-9.06, 6.77, 25.59], [-4.52, 9.05, 25.45], [-6.77, 6.77, 27.66], [-4.5, 9.04, 28.34], [0.0, 0.0, 7.71], [2.26, 2.26, 8.11], [-11.33, 9.06, 10.22], [-0.0, 2.27, 10.23], [-9.06, 13.59, 10.18], [2.27, 2.27, 12.32], [0.0, 0.0, 12.85], [2.27, 2.27, 15.27], [0.0, 0.0, 15.8], [0.0, 2.27, 17.9], [-11.33, 9.06, 17.9], [2.27, 2.27, 17.9], [4.53, 4.53, 20.0], [2.27, 2.27, 20.53], [0.0, 0.0, 22.95], [2.27, 2.27, 23.48], [-11.32, 9.06, 25.61], [0.0, 2.27, 25.61], [-13.59, 9.06, 25.58], [-11.31, 11.33, 27.67], [-13.58, 9.07, 28.27], [0.0, 4.53, 7.71], [-2.27, 2.26, 8.11], [2.26, 4.53, 10.22], [-0.0, 6.8, 10.23], [-0.0, 4.53, 10.18], [-2.27, 2.27, 12.32], [0.0, 4.53, 12.85], [-2.27, 2.27, 15.27], [0.0, 4.53, 15.8], [0.0, 6.8, 17.9], [2.27, 4.53, 17.9], [-2.27, 2.27, 17.9], [-0.0, 4.53, 20.0], [-2.27, 2.27, 20.53], [0.0, 4.53, 22.95], [-2.27, 2.27, 23.48], [2.26, 4.54, 25.61], [-0.01, 6.82, 25.59], [-0.01, 4.54, 25.6], [-2.29, 2.3, 27.66], [-0.05, 4.57, 28.21], [-5.46, 10.71, 52.77], [-5.98, 8.95, 51.21], [-5.46, 10.71, 49.65], [-5.97, 8.96, 46.6], [-5.46, 10.71, 45.04], [-5.97, 8.95, 43.47], [-5.47, 10.71, 40.33], [-5.98, 8.96, 38.76], [-5.47, 10.72, 37.2], [-5.98, 8.97, 34.19], [-5.49, 10.74, 32.64], [-6.0, 9.0, 31.05], [-7.73, 8.44, 52.77], [-8.24, 6.69, 51.21], [-7.73, 8.44, 49.65], [-8.24, 6.69, 46.6], [-7.73, 8.44, 45.04], [-8.24, 6.69, 43.47], [-7.73, 8.45, 40.33], [-8.24, 6.7, 38.76], [-7.73, 8.45, 37.2], [-8.25, 6.71, 34.2], [-7.74, 8.45, 32.63], [-8.29, 6.71, 31.06], [-6.97, 5.42, 52.77], [-2.96, 8.2, 51.21], [-6.97, 5.42, 49.65], [-2.95, 8.2, 46.6], [-6.97, 5.42, 45.04], [-2.95, 8.2, 43.47], [-6.98, 5.43, 40.33], [-2.96, 8.21, 38.76], [-6.98, 5.43, 37.2], [-2.97, 8.22, 34.17], [-7.0, 5.45, 32.61], [-2.98, 8.24, 31.04], [-1.69, 6.93, 52.77], [-2.2, 5.18, 51.21], [-1.69, 6.93, 49.65], [-2.2, 5.18, 46.6], [-1.69, 6.93, 45.04], [-2.2, 5.18, 43.47], [-1.69, 6.94, 40.33], [-2.2, 5.19, 38.76], [-1.69, 6.94, 37.2], [-2.22, 5.22, 34.19], [-1.71, 6.95, 32.6], [-2.21, 5.18, 31.05], [-4.71, 7.69, 52.77], [-5.22, 5.93, 51.21], [-4.71, 7.69, 49.65], [-5.22, 5.94, 46.6], [-4.71, 7.69, 45.04], [-5.22, 5.93, 43.47], [-4.71, 7.69, 40.33], [-5.22, 5.94, 38.76], [-4.71, 7.69, 37.2], [-5.24, 5.96, 34.18], [-4.72, 7.71, 32.61], [-5.23, 5.95, 31.04], [-3.95, 4.67, 52.77], [0.06, 7.44, 51.21], [-3.95, 4.67, 49.65], [0.07, 7.45, 46.6], [-3.95, 4.67, 45.04], [0.07, 7.44, 43.47], [-3.96, 4.67, 40.33], [0.06, 7.45, 38.76], [-3.96, 4.67, 37.2], [0.03, 7.47, 34.18], [-3.97, 4.68, 32.62], [0.05, 7.46, 31.05], [1.33, 6.18, 52.77], [0.82, 4.42, 51.21], [1.33, 6.18, 49.65], [0.82, 4.42, 46.6], [1.33, 6.18, 45.04], [0.82, 4.42, 43.47], [1.33, 6.18, 40.33], [0.82, 4.43, 38.76], [1.33, 6.18, 37.2], [0.8, 4.46, 34.2], [1.32, 6.2, 32.63], [0.81, 4.44, 31.08], [-0.93, 3.91, 52.77], [-1.45, 2.16, 51.21], [-0.93, 3.91, 49.65], [-1.44, 2.16, 46.6], [-0.93, 3.91, 45.04], [-1.44, 2.16, 43.47], [-0.94, 3.92, 40.33], [-1.45, 2.16, 38.76], [-0.94, 3.92, 37.2], [-1.48, 2.19, 34.23], [-0.96, 3.93, 32.65], [-1.44, 2.17, 31.1], [-0.18, 0.89, 52.77], [-9.75, 12.73, 51.21], [-0.18, 0.89, 49.65], [-9.75, 12.73, 46.6], [-0.18, 0.89, 45.04], [-9.75, 12.73, 43.47], [-0.18, 0.9, 40.33], [-9.75, 12.74, 38.76], [-0.18, 0.9, 37.2], [-9.77, 12.74, 34.23], [-0.2, 0.92, 32.68], [-9.76, 12.76, 31.1], [-8.48, 11.46, 52.77], [-9.0, 9.71, 51.21], [-8.48, 11.46, 49.65], [-8.99, 9.71, 46.6], [-8.48, 11.46, 45.04], [-8.99, 9.71, 43.47], [-8.49, 11.47, 40.33], [-9.0, 9.72, 38.76], [-8.49, 11.47, 37.2], [-9.0, 9.72, 34.21], [-8.49, 11.49, 32.66], [-9.03, 9.74, 31.1], [2.09, 3.16, 52.77], [-12.02, 10.46, 51.21], [2.09, 3.16, 49.65], [-12.01, 10.47, 46.6], [2.09, 3.16, 45.04], [-12.01, 10.46, 43.47], [2.08, 3.16, 40.33], [-12.02, 10.47, 38.76], [2.08, 3.16, 37.2], [-12.03, 10.5, 34.24], [2.07, 3.17, 32.65], [-12.05, 10.47, 31.1], [-10.75, 9.2, 52.77], [-6.73, 11.97, 51.21], [-10.75, 9.2, 49.65], [-6.73, 11.98, 46.6], [-10.75, 9.2, 45.04], [-6.73, 11.98, 43.47], [-10.75, 9.2, 40.33], [-6.73, 11.98, 38.76], [-10.75, 9.2, 37.2], [-6.75, 11.99, 34.23], [-10.78, 9.22, 32.67], [-6.75, 12.02, 31.1]], "relaxed_positions_A": [[-9.06, 9.06, 7.71], [-6.8, 11.32, 8.11], [-6.8, 9.06, 10.22], [-9.06, 11.33, 10.23], [-9.06, 9.06, 10.18], [-6.8, 11.33, 12.32], [-9.06, 9.06, 12.85], [-6.8, 11.33, 15.27], [-9.06, 9.06, 15.8], [-9.06, 11.33, 17.9], [-6.8, 9.06, 17.9], [-6.8, 11.33, 17.9], [-9.06, 9.06, 20.0], [-6.8, 11.33, 20.53], [-9.06, 9.06, 22.95], [-6.8, 11.33, 23.48], [-6.79, 9.05, 25.59], [-9.06, 11.33, 25.6], [-9.06, 9.06, 25.65], [-6.79, 11.31, 27.68], [-9.03, 9.06, 28.15], [-4.53, 4.53, 7.71], [-2.27, 6.79, 8.11], [-2.27, 4.53, 10.22], [-4.53, 6.8, 10.23], [-4.53, 4.53, 10.18], [-2.27, 6.8, 12.32], [-4.53, 4.53, 12.85], [-2.27, 6.8, 15.27], [-4.53, 4.53, 15.8], [-4.53, 6.8, 17.9], [-2.27, 4.53, 17.9], [-2.27, 6.8, 17.9], [-4.53, 4.53, 20.0], [-2.27, 6.8, 20.53], [-4.53, 4.53, 22.95], [-2.27, 6.8, 23.48], [-2.27, 4.53, 25.59], [-4.52, 6.79, 25.61], [-4.53, 4.53, 25.59], [-2.26, 6.79, 27.69], [-4.51, 4.53, 28.26], [-4.53, 9.06, 7.71], [-6.8, 6.79, 8.11], [-2.27, 9.06, 10.22], [-9.06, 6.8, 10.23], [-4.53, 9.06, 10.18], [-6.8, 6.8, 12.32], [-4.53, 9.06, 12.85], [-6.8, 6.8, 15.27], [-4.53, 9.06, 15.8], [-9.06, 6.8, 17.9], [-6.8, 4.53, 17.9], [-6.8, 6.8, 17.9], [-4.53, 9.06, 20.0], [-6.8, 6.8, 20.53], [-4.53, 9.06, 22.95], [-6.8, 6.8, 23.48], [-6.79, 4.54, 25.61], [-9.06, 6.79, 25.6], [-4.53, 9.06, 25.63], [-6.78, 6.79, 27.69], [-4.53, 9.04, 28.23], [0.0, 0.0, 7.71], [2.26, 2.26, 8.11], [-11.33, 9.06, 10.22], [-0.0, 2.27, 10.23], [-9.06, 13.59, 10.18], [2.27, 2.27, 12.32], [0.0, 0.0, 12.85], [2.27, 2.27, 15.27], [0.0, 0.0, 15.8], [0.0, 2.27, 17.9], [-11.33, 9.06, 17.9], [2.27, 2.27, 17.9], [4.53, 4.53, 20.0], [2.27, 2.27, 20.53], [0.0, 0.0, 22.95], [2.27, 2.27, 23.48], [-11.32, 9.06, 25.61], [0.0, 2.27, 25.61], [-13.59, 9.06, 25.66], [-11.32, 11.33, 27.68], [-13.61, 9.06, 28.19], [0.0, 4.53, 7.71], [-2.27, 2.26, 8.11], [2.26, 4.53, 10.22], [-0.0, 6.8, 10.23], [-0.0, 4.53, 10.18], [-2.27, 2.27, 12.32], [0.0, 4.53, 12.85], [-2.27, 2.27, 15.27], [0.0, 4.53, 15.8], [0.0, 6.8, 17.9], [2.27, 4.53, 17.9], [-2.27, 2.27, 17.9], [0.0, 4.53, 20.0], [-2.27, 2.27, 20.53], [0.0, 4.53, 22.95], [-2.27, 2.27, 23.48], [2.26, 4.54, 25.6], [-0.01, 6.8, 25.59], [-0.0, 4.53, 25.64], [-2.28, 2.28, 27.68], [-0.02, 4.55, 28.16], [-5.47, 10.72, 52.83], [-5.99, 8.96, 51.27], [-5.47, 10.72, 49.7], [-5.98, 8.96, 46.66], [-5.47, 10.72, 45.09], [-5.98, 8.96, 43.53], [-5.48, 10.72, 40.38], [-5.99, 8.97, 38.82], [-5.48, 10.72, 37.26], [-5.99, 8.96, 34.12], [-5.49, 10.74, 32.59], [-6.0, 9.0, 30.98], [-7.74, 8.45, 52.83], [-8.25, 6.7, 51.27], [-7.74, 8.45, 49.7], [-8.25, 6.7, 46.66], [-7.74, 8.45, 45.09], [-8.25, 6.7, 43.53], [-7.74, 8.46, 40.38], [-8.25, 6.7, 38.82], [-7.74, 8.46, 37.26], [-8.25, 6.71, 34.14], [-7.75, 8.46, 32.56], [-8.28, 6.72, 30.98], [-6.98, 5.43, 52.83], [-2.97, 8.21, 51.27], [-6.98, 5.43, 49.7], [-2.96, 8.21, 46.66], [-6.98, 5.43, 45.09], [-2.96, 8.21, 43.53], [-6.99, 5.44, 40.38], [-2.97, 8.22, 38.82], [-6.99, 5.44, 37.26], [-2.97, 8.22, 34.11], [-7.0, 5.45, 32.55], [-2.98, 8.23, 30.96], [-1.7, 6.94, 52.83], [-2.21, 5.19, 51.27], [-1.7, 6.94, 49.7], [-2.21, 5.19, 46.66], [-1.7, 6.94, 45.09], [-2.21, 5.19, 43.53], [-1.7, 6.95, 40.38], [-2.21, 5.19, 38.82], [-1.7, 6.95, 37.26], [-2.23, 5.22, 34.12], [-1.71, 6.95, 32.53], [-2.21, 5.19, 30.98], [-4.72, 7.7, 52.83], [-5.23, 5.94, 51.27], [-4.72, 7.7, 49.7], [-5.23, 5.94, 46.66], [-4.72, 7.7, 45.09], [-5.23, 5.94, 43.53], [-4.72, 7.7, 40.38], [-5.23, 5.95, 38.82], [-4.72, 7.7, 37.26], [-5.24, 5.96, 34.11], [-4.73, 7.71, 32.54], [-5.24, 5.96, 30.97], [-3.96, 4.68, 52.83], [0.05, 7.45, 51.27], [-3.96, 4.68, 49.7], [0.06, 7.45, 46.66], [-3.96, 4.68, 45.09], [0.06, 7.45, 43.53], [-3.97, 4.68, 40.38], [0.05, 7.46, 38.82], [-3.97, 4.68, 37.26], [0.03, 7.47, 34.11], [-3.97, 4.69, 32.55], [0.05, 7.46, 30.97], [1.32, 6.19, 52.83], [0.81, 4.43, 51.27], [1.32, 6.19, 49.7], [0.81, 4.43, 46.66], [1.32, 6.19, 45.09], [0.81, 4.43, 43.53], [1.32, 6.19, 40.38], [0.81, 4.44, 38.82], [1.32, 6.19, 37.26], [0.8, 4.46, 34.13], [1.32, 6.21, 32.56], [0.81, 4.44, 31.01], [-0.94, 3.92, 52.83], [-1.46, 2.17, 51.27], [-0.94, 3.92, 49.7], [-1.45, 2.17, 46.66], [-0.94, 3.92, 45.09], [-1.45, 2.17, 43.53], [-0.95, 3.93, 40.38], [-1.46, 2.17, 38.82], [-0.95, 3.93, 37.26], [-1.48, 2.2, 34.17], [-0.96, 3.93, 32.58], [-1.45, 2.18, 31.02], [-0.19, 0.9, 52.83], [-9.76, 12.74, 51.27], [-0.19, 0.9, 49.7], [-9.76, 12.74, 46.66], [-0.19, 0.9, 45.09], [-9.76, 12.74, 43.53], [-0.19, 0.91, 40.38], [-9.76, 12.75, 38.82], [-0.19, 0.91, 37.26], [-9.78, 12.75, 34.16], [-0.2, 0.93, 32.62], [-9.76, 12.76, 31.03], [-8.49, 11.47, 52.83], [-9.01, 9.72, 51.27], [-8.49, 11.47, 49.7], [-9.0, 9.72, 46.66], [-8.49, 11.47, 45.09], [-9.0, 9.72, 43.53], [-8.5, 11.48, 40.38], [-9.01, 9.73, 38.82], [-8.5, 11.48, 37.26], [-9.0, 9.73, 34.15], [-8.49, 11.5, 32.59], [-9.03, 9.75, 31.02], [2.08, 3.17, 52.83], [-12.03, 10.47, 51.27], [2.08, 3.17, 49.7], [-12.02, 10.48, 46.66], [2.08, 3.17, 45.09], [-12.02, 10.47, 43.53], [2.07, 3.17, 40.38], [-12.03, 10.48, 38.82], [2.07, 3.17, 37.26], [-12.04, 10.5, 34.18], [2.07, 3.17, 32.58], [-12.05, 10.47, 31.03], [-10.76, 9.21, 52.83], [-6.74, 11.98, 51.27], [-10.76, 9.21, 49.7], [-6.74, 11.99, 46.66], [-10.76, 9.21, 45.09], [-6.74, 11.98, 43.53], [-10.76, 9.21, 40.38], [-6.74, 11.99, 38.82], [-10.76, 9.21, 37.26], [-6.75, 11.99, 34.18], [-10.78, 9.21, 32.61], [-6.75, 12.01, 31.03]], "largest_force_eV_per_A": 0.039}, "run_times": ["structure search with the learned potential PET-MAD and D3 (249 atoms): 209 s on 16 vCPUs (AMD EPYC).", "r²SCAN+rVV10 potentials and edges of a bulk crystal in our DFT code, 2 runs (6 to 7 atoms): 5 s each on 16 vCPUs (AMD EPYC, Intel Xeon).", "HSE06 band edges of a bulk crystal in our DFT code, 2 runs (6 to 7 atoms): 6 to 9 s each on 16 vCPUs (AMD EPYC).", "r²SCAN+rVV10 relaxation of a slab in our DFT code (249 atoms): 1,840 s on 60 vCPUs (Intel Xeon).", "r²SCAN+rVV10 single point of a slab in our DFT code (249 atoms): 468 s on 60 vCPUs (Intel Xeon).", "r²SCAN+rVV10 relaxation of a slab in our DFT code, 2 runs (105 to 144 atoms): 128 to 202 s each on 16 vCPUs (AMD EPYC, Intel Xeon).", "r²SCAN+rVV10 single point of a slab in our DFT code, 2 runs (105 to 144 atoms): 107 to 131 s each on 16 vCPUs (AMD EPYC, Intel Xeon)."]}